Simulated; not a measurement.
{"series": "Wet etching of Si(SiH₃)₂(OH)–SiH₃ by HF₂⁻", "what_changes": "the number of explicit waters", "about": "These values are gathered from the members' own records, and the series may have further members that aren't given here. A pair of members is compared in the methods that have both. The methods disagree on it if two put it in opposite orders, each by more than any stated margin, and it's otherwise too close to tell if one is within that margin. Signs are counted likewise. A percentage is null where the mean size is within the margin. Agreement between methods doesn't show that they're right.", "quantities": [{"quantity": "the free-energy barrier at 25 °C, in kJ/mol, as the largest rise from the separate reactants, their complex or an intermediate", "methods_and_checks": ["Each cluster is a free molecule, whose name gives the bond that breaks after a dash, or as atoms 1 and 2 of its SMILES, and one step's rate isn't a film's etch rate. The functionals' values are def2-TZVPD single points by PySCF 2.15.1, in SMD water unless another continuum is named, on B3LYP-D4's structures, which a learned potential proposed, and with B3LYP-D4's vibrations. Any CCSD(T) is Psi4 1.11's DLPNO, with MP2's correction to the basis limit and ωB97M-V's solvation. The separate reactants are the cluster alone, and the etchant with its waters, each at 1 mol/L but for water, which is pure. Every method's barrier is along the path whose top is the lowest found by ωB97M-V, though it may start from a minimum beside that path, and every method's highest free energy is on that same path, which needn't be the lowest by the other methods. These calculations missed their check against measurements. ωB97M-V's barriers are 13 kJ/mol (17%) off on average for molecules in water, and order 49 of 53 clearly different pairs rightly, but its differences are about as far off as the measured ones are large. Against films' etch rates it's 27 kJ/mol (30%) off for Si, Ge and their compounds, and 44 (54%) too low for metals' oxides. It orders only 24 of 35 clear pairs of films rightly, and wrongly makes nitride faster than silica in dilute HF, and Ge slower than Si in H₂O₂.", {"for": ["no further water molecules", "1 further water molecule"], "about": "The continuum alone hydrates a small ion too weakly, so with few waters the separate reactants lie too high, by tens of kJ/mol where there are none, and the levels above them are too low. The barrier can still be much higher, with so little water to carry a proton or hydrate the group that leaves."}], "members": [{"member": "no further water molecules", "note": "Associative.", "ωB97M-V": 60.2, "PBE0-D3(BJ)": 70.7, "r²SCAN-D4": 64.4, "LC-ωPBE-D3(BJ)": 86.5, "CCSD(T)": 63.6, "ωB97M-V in C-PCM": 57.4}, {"member": "1 further water molecule", "note": "Associative. Its record lists a doubt.", "ωB97M-V": 73.9, "PBE0-D3(BJ)": 83.1, "r²SCAN-D4": 77.0, "LC-ωPBE-D3(BJ)": 98.9, "CCSD(T)": 82.1, "ωB97M-V in C-PCM": 69.4}, {"member": "2 further water molecules", "note": "Associative.", "ωB97M-V": 82.7, "PBE0-D3(BJ)": 89.8, "r²SCAN-D4": 83.7, "LC-ωPBE-D3(BJ)": 106.5, "CCSD(T)": 91.9, "ωB97M-V in C-PCM": 78.5}, {"member": "3 further water molecules", "note": "Associative. Its record lists a doubt.", "ωB97M-V": 84.1, "PBE0-D3(BJ)": 88.1, "r²SCAN-D4": 81.4, "LC-ωPBE-D3(BJ)": 107.4, "CCSD(T)": 97.8, "ωB97M-V in C-PCM": 77.3}, {"member": "4 further water molecules", "note": "Associative.", "ωB97M-V": 80.7, "PBE0-D3(BJ)": 82.7, "r²SCAN-D4": 76.1, "LC-ωPBE-D3(BJ)": 100.5, "ωB97M-V in C-PCM": 74.3}, {"member": "6 further water molecules", "note": "Associative.", "ωB97M-V": 84.8, "PBE0-D3(BJ)": 87.8, "r²SCAN-D4": 87.1, "LC-ωPBE-D3(BJ)": 101.4, "ωB97M-V in C-PCM": 81.5}], "agreement": {"margin": 4.0, "all methods": {"on_each_member's_sign": {"agree": 6, "disagree": 0}, "on_each_pair's_order": {"agree": 7, "disagree": 1, "too_close_to_tell": 7}}, "PBE0-D3(BJ) against ωB97M-V": {"on_each_member's_sign": {"agree": 6, "disagree": 0}, "on_each_pair's_order": {"agree": 9, "disagree": 0, "too_close_to_tell": 6}, "mean_difference": 5.97, "mean_absolute_difference_as_percent_of_the_mean_size": 7.7, "mean_absolute_difference_in_changes_between_members_as_percent_of_their_mean_size": 41.3}, "r²SCAN-D4 against ωB97M-V": {"on_each_member's_sign": {"agree": 6, "disagree": 0}, "on_each_pair's_order": {"agree": 9, "disagree": 0, "too_close_to_tell": 6}, "mean_difference": 0.55, "mean_absolute_difference_as_percent_of_the_mean_size": 3.8, "mean_absolute_difference_in_changes_between_members_as_percent_of_their_mean_size": 40.3}, "LC-ωPBE-D3(BJ) against ωB97M-V": {"on_each_member's_sign": {"agree": 6, "disagree": 0}, "on_each_pair's_order": {"agree": 7, "disagree": 0, "too_close_to_tell": 8}, "mean_difference": 22.5, "mean_absolute_difference_as_percent_of_the_mean_size": 28.9, "mean_absolute_difference_in_changes_between_members_as_percent_of_their_mean_size": 41.5}, "ωB97M-V in C-PCM against ωB97M-V": {"on_each_member's_sign": {"agree": 6, "disagree": 0}, "on_each_pair's_order": {"agree": 10, "disagree": 0, "too_close_to_tell": 5}, "mean_difference": -4.67, "mean_absolute_difference_as_percent_of_the_mean_size": 6.0, "mean_absolute_difference_in_changes_between_members_as_percent_of_their_mean_size": 19.0}, "CCSD(T) against ωB97M-V": {"on_each_member's_sign": {"agree": 4, "disagree": 0}, "on_each_pair's_order": {"agree": 5, "disagree": 0, "too_close_to_tell": 1}, "mean_difference": 8.62, "mean_absolute_difference_as_percent_of_the_mean_size": 11.5, "mean_absolute_difference_in_changes_between_members_as_percent_of_their_mean_size": 39.6}}}, {"quantity": "the path's highest free energy above the separate reactants at 25 °C, in kJ/mol", "methods_and_checks": ["Each cluster is a free molecule, whose name gives the bond that breaks after a dash, or as atoms 1 and 2 of its SMILES, and one step's rate isn't a film's etch rate. The functionals' values are def2-TZVPD single points by PySCF 2.15.1, in SMD water unless another continuum is named, on B3LYP-D4's structures, which a learned potential proposed, and with B3LYP-D4's vibrations. Any CCSD(T) is Psi4 1.11's DLPNO, with MP2's correction to the basis limit and ωB97M-V's solvation. The separate reactants are the cluster alone, and the etchant with its waters, each at 1 mol/L but for water, which is pure. Every method's barrier is along the path whose top is the lowest found by ωB97M-V, though it may start from a minimum beside that path, and every method's highest free energy is on that same path, which needn't be the lowest by the other methods. These calculations missed their check against measurements. ωB97M-V's barriers are 13 kJ/mol (17%) off on average for molecules in water, and order 49 of 53 clearly different pairs rightly, but its differences are about as far off as the measured ones are large. Against films' etch rates it's 27 kJ/mol (30%) off for Si, Ge and their compounds, and 44 (54%) too low for metals' oxides. It orders only 24 of 35 clear pairs of films rightly, and wrongly makes nitride faster than silica in dilute HF, and Ge slower than Si in H₂O₂.", {"for": ["no further water molecules", "1 further water molecule"], "about": "The continuum alone hydrates a small ion too weakly, so with few waters the separate reactants lie too high, by tens of kJ/mol where there are none, and the levels above them are too low. The barrier can still be much higher, with so little water to carry a proton or hydrate the group that leaves."}], "members": [{"member": "no further water molecules", "ωB97M-V": 60.2, "PBE0-D3(BJ)": 70.7, "r²SCAN-D4": 63.1, "LC-ωPBE-D3(BJ)": 86.5, "CCSD(T)": 63.6, "ωB97M-V in C-PCM": 57.4}, {"member": "1 further water molecule", "ωB97M-V": 73.9, "PBE0-D3(BJ)": 83.1, "r²SCAN-D4": 77.0, "LC-ωPBE-D3(BJ)": 98.9, "CCSD(T)": 82.1, "ωB97M-V in C-PCM": 69.4}, {"member": "2 further water molecules", "ωB97M-V": 82.7, "PBE0-D3(BJ)": 89.8, "r²SCAN-D4": 83.7, "LC-ωPBE-D3(BJ)": 106.5, "CCSD(T)": 91.9, "ωB97M-V in C-PCM": 78.5}, {"member": "3 further water molecules", "ωB97M-V": 84.1, "PBE0-D3(BJ)": 88.1, "r²SCAN-D4": 81.4, "LC-ωPBE-D3(BJ)": 107.4, "CCSD(T)": 97.8, "ωB97M-V in C-PCM": 77.3}, {"member": "4 further water molecules", "ωB97M-V": 80.7, "PBE0-D3(BJ)": 82.7, "r²SCAN-D4": 76.1, "LC-ωPBE-D3(BJ)": 100.5, "ωB97M-V in C-PCM": 74.3}, {"member": "6 further water molecules", "ωB97M-V": 84.8, "PBE0-D3(BJ)": 87.8, "r²SCAN-D4": 87.1, "LC-ωPBE-D3(BJ)": 101.4, "ωB97M-V in C-PCM": 81.5}], "agreement": {"margin": 4.0, "all methods": {"on_each_member's_sign": {"agree": 6, "disagree": 0}, "on_each_pair's_order": {"agree": 7, "disagree": 1, "too_close_to_tell": 7}}, "PBE0-D3(BJ) against ωB97M-V": {"on_each_member's_sign": {"agree": 6, "disagree": 0}, "on_each_pair's_order": {"agree": 9, "disagree": 0, "too_close_to_tell": 6}, "mean_difference": 5.97, "mean_absolute_difference_as_percent_of_the_mean_size": 7.7, "mean_absolute_difference_in_changes_between_members_as_percent_of_their_mean_size": 41.3}, "r²SCAN-D4 against ωB97M-V": {"on_each_member's_sign": {"agree": 6, "disagree": 0}, "on_each_pair's_order": {"agree": 9, "disagree": 0, "too_close_to_tell": 6}, "mean_difference": 0.333, "mean_absolute_difference_as_percent_of_the_mean_size": 3.6, "mean_absolute_difference_in_changes_between_members_as_percent_of_their_mean_size": 36.4}, "LC-ωPBE-D3(BJ) against ωB97M-V": {"on_each_member's_sign": {"agree": 6, "disagree": 0}, "on_each_pair's_order": {"agree": 7, "disagree": 0, "too_close_to_tell": 8}, "mean_difference": 22.5, "mean_absolute_difference_as_percent_of_the_mean_size": 28.9, "mean_absolute_difference_in_changes_between_members_as_percent_of_their_mean_size": 41.5}, "ωB97M-V in C-PCM against ωB97M-V": {"on_each_member's_sign": {"agree": 6, "disagree": 0}, "on_each_pair's_order": {"agree": 10, "disagree": 0, "too_close_to_tell": 5}, "mean_difference": -4.67, "mean_absolute_difference_as_percent_of_the_mean_size": 6.0, "mean_absolute_difference_in_changes_between_members_as_percent_of_their_mean_size": 19.0}, "CCSD(T) against ωB97M-V": {"on_each_member's_sign": {"agree": 4, "disagree": 0}, "on_each_pair's_order": {"agree": 5, "disagree": 0, "too_close_to_tell": 1}, "mean_difference": 8.62, "mean_absolute_difference_as_percent_of_the_mean_size": 11.5, "mean_absolute_difference_in_changes_between_members_as_percent_of_their_mean_size": 39.6}}}]}